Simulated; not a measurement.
{"material": "I4/mmm Na₂HgO₂(001) on C2/c Bi₂Ti₄O₁₁(100)", "family": "junctions of semiconductors and insulators", "design": {"substrate": "Bi2Ti4O11", "film": "Na2HgO2", "fit": 1}, "method": "One abrupt interface between two stoichiometric slabs in vacuum, at 0 K, with the film strained to the substrate. Indices are on the axes of each space group's standard setting. Each crystal was relaxed beforehand in r²SCAN+rVV10 in VASP. The learned potential PET-MAD ranked its faces and endings, and with D3 chose the arrangement, and but for magnetic metals and some other magnets set the film's thinning and inner displacements and each slab's far face, which DFT holds as they are. r²SCAN+rVV10 in our DFT code (PAW, 480 eV, dipole correction) relaxed up to 6 Å on each side of the interface, and the same atoms of each slab alone, for up to three pairs of endings. The values are those of the pair with the highest work of separation less the cost of its two cuts, which is the potential's less what the bare slabs gain in DFT. Band edges are those of the unstrained bulk crystals in HSE06, plus any spin–orbit shift from r²SCAN in VASP, lined up by the atoms' potentials in each slab's middle, and followed to the interface along any field there.", "check_against_measurements": {"summary": "The valence offsets were compared with published measurements on 103 pairs, whatever face was measured, and the conduction offsets on 40, many of them derived from measured gaps. They were 0.91 and 0.93 eV off (root mean square). Half of the valence offsets were within 0.38 eV, but 19 missed by over 1 eV, and the worst by 3.9 eV. Sorted afterwards, those with a face that is said to be made neutral by a partly filled plane, or with a warning of a field, did no better than predicting no change, and those with a gap of over 6 eV were about 1.2 eV off. The work and the dipole are unchecked. About a fifth of the library was added after this comparison: most of its magnets, ordered alloys and semimetals, every crystal of over 24 atoms, and those with Pr, Nd or a noble gas.", "properties": {"valence offset": {"bar": "missed, with a mean error in a change of 0.92 eV, against a bar of 0.35 and 1.76 for predicting no change", "least_change_taken_as_resolved": "0.95 eV"}, "conduction offset": {"bar": "missed, with a mean error in a change of 0.70 eV, against a bar of 0.35 and 1.42 for predicting no change", "least_change_taken_as_resolved": "0.95 eV"}}}, "known_limit": "Our DFT code often warns that a k-mesh, which is shifted off Γ, lacks the crystal's symmetry. For 107 bulk crystals with that warning, the HSE06 gaps were within 0.1 eV of VASP's. Its effect on the slabs is untested.", "warnings": ["Only those faces of Bi₂Ti₄O₁₁ that have small cells were tried, so it may have one of lower energy.", "Nothing tests how far the two crystals would react in time, or whether this interface could be grown. Other faces, endings or oxygen contents can give very different values."], "caution": "Some of these results are doubtful; see the notes after them.", "substrate": {"formula": "Bi2Ti4O11", "space_group": "C2/c", "lattice_lengths_A": [14.6, 3.801, 14.941], "face": "(100)", "cells_in_the_ending": 1, "outer_planes_before_relaxing": "BiO, O at 0.8 Å, O at 1.3 Å, BiO at 2.1 Å (the cut goes through a plane of Bi₂O₂, and leaves it partly filled, with BiO)", "on_the_relaxed_bare_face": "each element's outermost atom lies at a depth of 0.0 Å for O, 0.0 Å for Bi and 2.4 Å for Ti", "hse06_gap_eV": 3.56, "r2scan_rvv10_gap_without_spin_orbit_coupling_eV": 2.52, "spin_orbit_coupling_included": true, "bare_ionisation_energy_eV": 7.04, "bare_electron_affinity_eV": 3.48}, "film": {"formula": "Na2HgO2", "space_group": "I4/mmm", "lattice_lengths_A": [3.349, 3.349, 13.312], "face": "(001)", "cells_in_the_ending": 1, "outer_planes_before_relaxing": "Na, O at 0.4 Å, Hg at 2.4 Å", "on_the_relaxed_bare_face": "each element's outermost atom lies at a depth of 0.0 Å for Na, 0.3 Å for O and 2.3 Å for Hg", "note": "The lattice lengths are the unstrained crystal's, and the bare levels the strained film's.", "hse06_gap_eV": 2.79, "r2scan_rvv10_gap_without_spin_orbit_coupling_eV": 1.97, "spin_orbit_coupling_included": true, "bare_ionisation_energy_eV": 4.5, "bare_electron_affinity_eV": 1.71}, "fit": "10 cells of Na₂HgO₂(001) on 2 of Bi₂Ti₄O₁₁(100), with [2-10] along [010], in 113.6 Å² and 354 atoms; the film is strained by +1.5% and −0.2% in the plane and +0.1% along its normal", "values": {"valence_offset_eV": 1.31, "conduction_offset_eV": 0.55, "work_of_separation_J_per_m2": 0.38, "shortest_distance_across_A": 2.22, "interface_dipole_eV": -1.23, "alignment": "staggered (type II), with the lower conduction edge in Bi₂Ti₄O₁₁ and the higher valence edge in Na₂HgO₂"}, "standard_errors": {}, "definitions": {"valence_offset_eV": "The film's valence edge less the substrate's.", "conduction_offset_eV": "The film's conduction edge less the substrate's.", "work_of_separation_J_per_m2": "The energy to part the interface into two relaxed slabs, with the film still strained.", "shortest_distance_across_A": "The shortest distance between an atom of the substrate and one of the film.", "interface_dipole_eV": "How far joining raises the film's levels against the substrate's, from where a common vacuum level puts them."}, "search": ["the learned potential PET-MAD, with D3's dispersion, relaxed 32 placings, and has a work of separation of 0.48 J/m² for this one", "Bi₂Ti₄O₁₁ ends, before relaxing and in one cell of its face, in BiO, O at 0.8 Å, O at 1.3 Å, BiO at 2.1 Å (the cut goes through a plane of Bi₂O₂, and leaves it partly filled, with BiO)", "Na₂HgO₂ ends, before relaxing and in one cell of its face, in Na, O at 0.4 Å, Hg at 2.4 Å"], "other_endings": [], "bonding": "shortest distance across 2.22 Å (Na–O, the film's atom first); contacts within 1.17 times their covalent radii and 0.7 Å of both atoms' shortest: Na–O 5.3 per nm² at 2.22–2.64 Å, O–Bi 1.8 per nm² at 2.25–2.31 Å, Na–Bi 0.9 per nm² at 2.94 Å", "structure": {"cell_A": [[7.603, 0.0, 0.0], [0.0, 14.941, 0.0], [0.0, 0.0, 57.6]], "symbols": "Bi O O O O Bi Ti Ti O O O O Ti Ti O O O O O O Ti Ti O O O O Ti Ti Bi Bi O O O O O O O O Bi Bi Ti Ti O O O O Ti Ti O O O O O O Ti Ti O O O O Ti Ti Bi Bi O O O O O O O O Bi Bi Ti Ti O O O O Ti Ti O O O O O O Ti Ti O O O O Ti Ti Bi O O O O Bi Bi O O O O Bi Ti Ti O O O O Ti Ti O O O O O O Ti Ti O O O O Ti Ti Bi Bi O O O O O O O O Bi Bi Ti Ti O O O O Ti Ti O O O O O O Ti Ti O O O O Ti Ti Bi Bi O O O O O O O O Bi Bi Ti Ti O O O O Ti Ti O O O O O O Ti Ti O O O O Ti Ti Bi O O O O Bi Na O Hg O Na Na O Hg O Na Na O Hg O Na Na O Hg O Na Na O Hg O Na Na O Hg O Na Na O Hg O Na Na O Hg O Na Na O Hg O Na Na O Hg O Na Na O Hg O Na Na O Hg O Na Na O Hg O Na Na O Hg O Na Na O Hg O Na Na O Hg O Na Na O Hg O Na Na O Hg O Na Na O Hg O Na Na O Hg O Na Na O Hg O Na Na O Hg O Na Na O Hg O Na Na O Hg O Na Na O Hg O Na Na O Hg O Na Na O Hg O Na Na O Hg O Na Na O Hg O Na Na O Hg O Na", "substrate_atoms": 204, "positions_from_the_learned_potential_A": [[2.53, 13.51, 7.26], [0.9, 12.09, 7.14], [0.99, 0.03, 7.93], [2.89, 9.57, 8.36], [2.82, 12.54, 9.12], [0.7, 11.03, 8.95], [2.82, 8.24, 9.62], [0.94, 0.49, 9.7], [2.86, 0.28, 9.85], [0.94, 7.75, 9.54], [2.84, 6.33, 10.45], [0.95, 13.8, 10.69], [2.84, 13.6, 11.02], [0.95, 6.22, 10.97], [2.84, 9.29, 11.05], [0.96, 2.05, 10.71], [2.93, 11.91, 11.75], [0.91, 4.56, 11.73], [0.94, 7.16, 12.46], [2.85, 14.48, 12.58], [0.95, 2.81, 12.32], [2.84, 10.31, 12.58], [0.96, 10.12, 12.92], [2.85, 2.56, 12.76], [0.94, 1.19, 13.76], [2.86, 8.66, 13.76], [0.98, 8.39, 13.87], [2.82, 0.92, 13.87], [0.69, 12.9, 14.33], [3.11, 5.43, 14.33], [0.98, 3.97, 14.42], [2.82, 11.44, 14.42], [0.9, 6.82, 15.1], [2.9, 14.29, 15.1], [1.0, 9.3, 15.67], [2.8, 1.83, 15.67], [0.92, 12.15, 16.35], [2.88, 4.68, 16.35], [1.21, 3.22, 16.44], [2.6, 10.69, 16.44], [0.92, 7.73, 16.89], [2.88, 0.26, 16.89], [0.96, 14.93, 17.0], [2.84, 7.46, 17.0], [0.94, 6.0, 17.87], [2.86, 13.47, 17.87], [0.95, 13.27, 18.24], [2.85, 5.8, 18.24], [0.95, 9.02, 18.25], [2.85, 1.55, 18.25], [1.04, 11.6, 19.03], [2.76, 4.13, 19.03], [2.85, 6.71, 19.8], [0.95, 14.18, 19.8], [2.85, 2.46, 19.82], [0.95, 9.93, 19.82], [2.86, 9.73, 20.18], [0.94, 2.26, 20.18], [2.84, 0.79, 21.05], [0.96, 8.26, 21.05], [2.88, 7.99, 21.16], [0.92, 0.52, 21.16], [2.6, 12.51, 21.62], [1.21, 5.04, 21.62], [2.88, 3.58, 21.71], [0.92, 11.05, 21.71], [2.8, 6.43, 22.39], [1.0, 13.9, 22.39], [2.9, 8.91, 22.96], [0.9, 1.44, 22.96], [2.82, 11.75, 23.64], [0.98, 4.28, 23.64], [3.11, 2.83, 23.73], [0.69, 10.3, 23.73], [2.82, 7.34, 24.18], [0.98, 14.81, 24.18], [2.86, 14.55, 24.39], [0.93, 7.09, 24.27], [2.83, 5.64, 25.15], [0.96, 13.12, 25.27], [2.85, 12.89, 25.7], [0.95, 5.41, 25.46], [2.84, 8.55, 25.61], [0.92, 1.18, 25.52], [2.86, 11.16, 26.34], [0.84, 3.77, 26.16], [0.93, 6.34, 27.08], [2.86, 13.68, 27.34], [0.97, 2.14, 27.05], [2.83, 9.49, 27.1], [0.93, 9.39, 27.61], [2.87, 1.9, 27.36], [0.98, 0.58, 28.36], [2.82, 7.99, 28.54], [0.95, 7.48, 28.45], [2.86, 0.24, 28.35], [3.14, 4.72, 28.92], [1.07, 3.38, 28.74], [0.82, 6.25, 29.8], [3.03, 0.47, 30.19], [2.97, 3.49, 30.65], [1.09, 2.32, 30.76], [6.33, 13.51, 7.26], [4.7, 12.09, 7.14], [4.79, 0.03, 7.93], [6.69, 9.57, 8.36], [6.62, 12.54, 9.12], [4.5, 11.03, 8.95], [6.62, 8.24, 9.62], [4.74, 0.49, 9.7], [6.66, 0.28, 9.85], [4.74, 7.75, 9.54], [6.64, 6.33, 10.45], [4.75, 13.8, 10.69], [6.65, 13.6, 11.02], [4.75, 6.22, 10.97], [6.65, 9.29, 11.05], [4.76, 2.05, 10.71], [6.73, 11.91, 11.75], [4.71, 4.56, 11.73], [4.74, 7.16, 12.46], [6.65, 14.48, 12.58], [4.75, 2.81, 12.32], [6.64, 10.31, 12.58], [4.76, 10.12, 12.92], [6.65, 2.56, 12.76], [4.74, 1.19, 13.76], [6.67, 8.66, 13.76], [4.78, 8.39, 13.87], [6.62, 0.92, 13.87], [4.5, 12.9, 14.33], [6.91, 5.43, 14.33], [4.78, 3.97, 14.42], [6.62, 11.44, 14.42], [4.7, 6.82, 15.1], [6.7, 14.29, 15.1], [4.8, 9.3, 15.67], [6.6, 1.83, 15.67], [4.72, 12.15, 16.35], [6.68, 4.68, 16.35], [5.01, 3.22, 16.44], [6.4, 10.69, 16.44], [4.72, 7.73, 16.89], [6.68, 0.26, 16.89], [4.76, 14.93, 17.0], [6.64, 7.46, 17.0], [4.74, 6.0, 17.87], [6.66, 13.47, 17.87], [4.75, 13.27, 18.24], [6.65, 5.8, 18.24], [4.75, 9.02, 18.25], [6.65, 1.55, 18.25], [4.84, 11.6, 19.03], [6.56, 4.13, 19.03], [6.65, 6.71, 19.8], [4.75, 14.18, 19.8], [6.65, 2.46, 19.82], [4.75, 9.93, 19.82], [6.66, 9.73, 20.18], [4.74, 2.26, 20.18], [6.64, 0.79, 21.05], [4.76, 8.26, 21.05], [6.68, 7.99, 21.16], [4.72, 0.52, 21.16], [6.4, 12.51, 21.62], [5.01, 5.04, 21.62], [6.68, 3.58, 21.71], [4.72, 11.05, 21.71], [6.6, 6.43, 22.39], [4.8, 13.9, 22.39], [6.7, 8.91, 22.96], [4.7, 1.44, 22.96], [6.62, 11.75, 23.64], [4.78, 4.28, 23.64], [6.91, 2.83, 23.73], [4.5, 10.3, 23.73], [6.62, 7.34, 24.18], [4.78, 14.81, 24.18], [6.66, 14.51, 24.36], [4.73, 7.09, 24.27], [6.63, 5.63, 25.15], [4.75, 13.12, 25.27], [6.65, 12.88, 25.69], [4.75, 5.42, 25.46], [6.64, 8.54, 25.61], [4.83, 1.21, 25.49], [6.67, 11.15, 26.31], [4.6, 3.78, 26.15], [4.73, 6.35, 27.1], [6.66, 13.65, 27.32], [4.81, 2.14, 27.02], [6.63, 9.5, 27.09], [4.73, 9.39, 27.62], [6.69, 1.95, 27.46], [4.77, 0.6, 28.25], [6.63, 8.0, 28.53], [4.76, 7.5, 28.46], [6.69, 0.19, 28.39], [6.91, 4.68, 28.95], [4.82, 3.37, 28.72], [4.67, 6.3, 29.82], [6.49, 0.2, 30.16], [6.91, 3.58, 30.74], [4.77, 1.85, 30.5], [2.26, 0.88, 50.46], [4.54, 1.63, 50.15], [7.57, 0.13, 48.15], [7.57, 0.13, 46.17], [2.25, 0.88, 45.82], [7.57, 0.13, 43.89], [2.25, 0.88, 43.52], [2.25, 0.88, 41.52], [2.25, 0.88, 39.53], [7.57, 0.13, 39.16], [2.24, 0.86, 37.24], [4.51, 1.62, 36.81], [0.07, 0.17, 34.89], [0.2, 0.23, 32.92], [2.51, 0.42, 32.53], [3.78, 3.87, 50.46], [6.06, 4.62, 50.15], [1.49, 3.12, 48.15], [1.49, 3.12, 46.17], [3.77, 3.87, 45.82], [1.49, 3.12, 43.89], [3.77, 3.87, 43.52], [3.77, 3.87, 41.52], [3.77, 3.87, 39.53], [1.49, 3.12, 39.16], [3.77, 3.9, 37.24], [6.07, 4.61, 36.99], [1.43, 3.13, 34.84], [1.33, 3.23, 32.84], [3.62, 4.2, 32.64], [6.82, 2.38, 50.46], [1.5, 3.12, 50.15], [4.53, 1.63, 48.15], [4.53, 1.63, 46.17], [6.81, 2.37, 45.82], [4.53, 1.63, 43.89], [6.81, 2.37, 43.52], [6.81, 2.37, 41.52], [6.81, 2.37, 39.53], [4.53, 1.63, 39.16], [6.8, 2.38, 37.23], [1.51, 3.1, 36.81], [4.51, 1.61, 34.84], [4.54, 1.64, 32.82], [6.63, 2.75, 32.88], [2.26, 8.35, 50.46], [4.54, 9.1, 50.15], [7.57, 7.6, 48.15], [7.57, 7.6, 46.17], [2.25, 8.35, 45.82], [7.57, 7.6, 43.89], [2.25, 8.35, 43.52], [2.25, 8.35, 41.52], [2.25, 8.35, 39.53], [7.57, 7.6, 39.16], [2.24, 8.35, 37.21], [4.52, 9.09, 36.82], [7.53, 7.63, 34.84], [7.5, 7.7, 32.86], [2.22, 8.37, 32.41], [5.3, 6.86, 50.46], [7.58, 7.6, 50.15], [3.01, 6.11, 48.15], [3.01, 6.11, 46.17], [5.29, 6.86, 45.82], [3.01, 6.11, 43.89], [5.29, 6.86, 43.52], [5.29, 6.86, 41.52], [5.29, 6.86, 39.53], [3.01, 6.11, 39.16], [5.28, 6.88, 37.25], [7.56, 7.59, 36.84], [2.91, 6.2, 34.92], [2.81, 6.25, 32.95], [5.15, 6.9, 32.23], [0.74, 5.36, 50.46], [3.02, 6.11, 50.15], [6.05, 4.61, 48.15], [6.05, 4.62, 46.17], [0.73, 5.36, 45.82], [6.05, 4.62, 43.89], [0.73, 5.36, 43.52], [0.73, 5.36, 41.52], [0.73, 5.36, 39.53], [6.05, 4.62, 39.16], [0.72, 5.39, 37.24], [3.01, 6.1, 36.91], [5.94, 4.77, 35.03], [5.81, 4.83, 33.08], [0.57, 5.6, 32.2], [3.78, 11.34, 50.46], [6.06, 12.09, 50.15], [1.49, 10.59, 48.15], [1.49, 10.59, 46.17], [3.77, 11.34, 45.82], [1.49, 10.59, 43.89], [3.77, 11.34, 43.52], [3.77, 11.34, 41.52], [3.77, 11.34, 39.53], [1.49, 10.59, 39.16], [3.78, 11.31, 37.21], [6.04, 12.08, 36.85], [1.53, 10.57, 34.84], [1.57, 10.57, 32.85], [3.88, 11.28, 32.49], [6.82, 9.85, 50.46], [1.5, 10.59, 50.15], [4.53, 9.1, 48.15], [4.53, 9.1, 46.17], [6.81, 9.84, 45.82], [4.53, 9.1, 43.89], [6.81, 9.84, 43.52], [6.81, 9.84, 41.52], [6.81, 9.84, 39.53], [4.53, 9.1, 39.16], [6.81, 9.83, 37.19], [1.49, 10.59, 36.83], [4.54, 9.08, 34.82], [4.55, 9.11, 32.83], [6.84, 9.83, 32.48], [5.3, 14.33, 50.46], [7.58, 0.13, 50.15], [3.01, 13.58, 48.15], [3.01, 13.58, 46.17], [5.29, 14.33, 45.82], [3.01, 13.58, 43.89], [5.29, 14.33, 43.52], [5.29, 14.33, 41.52], [5.29, 14.33, 39.53], [3.01, 13.58, 39.16], [5.31, 14.3, 37.23], [7.56, 0.14, 36.88], [3.13, 13.47, 34.96], [3.25, 13.38, 32.99], [5.67, 14.17, 32.26], [0.74, 12.83, 50.46], [3.02, 13.58, 50.15], [6.05, 12.08, 48.15], [6.05, 12.09, 46.17], [0.73, 12.83, 45.82], [6.05, 12.09, 43.89], [0.73, 12.83, 43.52], [0.73, 12.83, 41.52], [0.73, 12.83, 39.53], [6.05, 12.09, 39.16], [0.73, 12.82, 37.21], [3.01, 13.58, 36.93], [6.14, 12.07, 34.86], [6.25, 12.05, 32.88], [0.88, 12.76, 32.5]], "relaxed_positions_A": [[2.53, 13.51, 7.26], [0.9, 12.09, 7.14], [0.99, 0.03, 7.93], [2.89, 9.57, 8.36], [2.82, 12.54, 9.12], [0.7, 11.03, 8.95], [2.82, 8.24, 9.62], [0.94, 0.49, 9.7], [2.86, 0.28, 9.85], [0.94, 7.75, 9.54], [2.84, 6.33, 10.45], [0.95, 13.8, 10.69], [2.84, 13.6, 11.02], [0.95, 6.22, 10.97], [2.84, 9.29, 11.05], [0.96, 2.05, 10.71], [2.93, 11.91, 11.75], [0.91, 4.56, 11.73], [0.94, 7.16, 12.46], [2.85, 14.48, 12.58], [0.95, 2.81, 12.32], [2.84, 10.31, 12.58], [0.96, 10.12, 12.92], [2.85, 2.56, 12.76], [0.94, 1.19, 13.76], [2.86, 8.66, 13.76], [0.98, 8.39, 13.87], [2.82, 0.92, 13.87], [0.69, 12.9, 14.33], [3.11, 5.43, 14.33], [0.98, 3.97, 14.42], [2.82, 11.44, 14.42], [0.9, 6.82, 15.1], [2.9, 14.29, 15.1], [1.0, 9.3, 15.67], [2.8, 1.83, 15.67], [0.92, 12.15, 16.35], [2.88, 4.68, 16.35], [1.21, 3.22, 16.44], [2.6, 10.69, 16.44], [0.92, 7.73, 16.89], [2.88, 0.26, 16.89], [0.96, 14.93, 17.0], [2.84, 7.46, 17.0], [0.94, 6.0, 17.87], [2.86, 13.47, 17.87], [0.95, 13.27, 18.24], [2.85, 5.8, 18.24], [0.95, 9.02, 18.25], [2.85, 1.55, 18.25], [1.04, 11.6, 19.03], [2.76, 4.13, 19.03], [2.85, 6.71, 19.8], [0.95, 14.18, 19.8], [2.85, 2.46, 19.82], [0.95, 9.93, 19.82], [2.86, 9.73, 20.18], [0.94, 2.26, 20.18], [2.84, 0.79, 21.05], [0.96, 8.26, 21.05], [2.88, 7.99, 21.16], [0.92, 0.52, 21.16], [2.6, 12.51, 21.62], [1.21, 5.04, 21.62], [2.88, 3.58, 21.71], [0.92, 11.05, 21.71], [2.8, 6.43, 22.39], [1.0, 13.9, 22.39], [2.9, 8.91, 22.96], [0.9, 1.44, 22.96], [2.82, 11.75, 23.64], [0.98, 4.28, 23.64], [3.11, 2.83, 23.73], [0.69, 10.3, 23.73], [2.82, 7.34, 24.18], [0.98, 14.81, 24.18], [2.86, 14.55, 24.38], [0.93, 7.09, 24.26], [2.83, 5.63, 25.14], [0.96, 13.11, 25.25], [2.85, 12.88, 25.69], [0.94, 5.41, 25.46], [2.84, 8.56, 25.6], [0.92, 1.17, 25.52], [2.87, 11.15, 26.33], [0.83, 3.76, 26.17], [0.93, 6.35, 27.07], [2.86, 13.68, 27.32], [0.97, 2.14, 27.07], [2.83, 9.49, 27.1], [0.93, 9.39, 27.62], [2.88, 1.89, 27.37], [0.98, 0.58, 28.37], [2.83, 8.0, 28.53], [0.95, 7.48, 28.46], [2.86, 0.24, 28.36], [3.16, 4.7, 28.91], [1.09, 3.38, 28.74], [0.82, 6.24, 29.78], [3.04, 0.49, 30.19], [2.99, 3.48, 30.64], [1.11, 2.33, 30.81], [6.33, 13.51, 7.26], [4.7, 12.09, 7.14], [4.79, 0.03, 7.93], [6.69, 9.57, 8.36], [6.62, 12.54, 9.12], [4.5, 11.03, 8.95], [6.62, 8.24, 9.62], [4.74, 0.49, 9.7], [6.66, 0.28, 9.85], [4.74, 7.75, 9.54], [6.64, 6.33, 10.45], [4.75, 13.8, 10.69], [6.65, 13.6, 11.02], [4.75, 6.22, 10.97], [6.65, 9.29, 11.05], [4.76, 2.05, 10.71], [6.73, 11.91, 11.75], [4.71, 4.56, 11.73], [4.74, 7.16, 12.46], [6.65, 14.48, 12.58], [4.75, 2.81, 12.32], [6.64, 10.31, 12.58], [4.76, 10.12, 12.92], [6.65, 2.56, 12.76], [4.74, 1.19, 13.76], [6.67, 8.66, 13.76], [4.78, 8.39, 13.87], [6.62, 0.92, 13.87], [4.5, 12.9, 14.33], [6.91, 5.43, 14.33], [4.78, 3.97, 14.42], [6.62, 11.44, 14.42], [4.7, 6.82, 15.1], [6.7, 14.29, 15.1], [4.8, 9.3, 15.67], [6.6, 1.83, 15.67], [4.72, 12.15, 16.35], [6.68, 4.68, 16.35], [5.01, 3.22, 16.44], [6.4, 10.69, 16.44], [4.72, 7.73, 16.89], [6.68, 0.26, 16.89], [4.76, 14.93, 17.0], [6.64, 7.46, 17.0], [4.74, 6.0, 17.87], [6.66, 13.47, 17.87], [4.75, 13.27, 18.24], [6.65, 5.8, 18.24], [4.75, 9.02, 18.25], [6.65, 1.55, 18.25], [4.84, 11.6, 19.03], [6.56, 4.13, 19.03], [6.65, 6.71, 19.8], [4.75, 14.18, 19.8], [6.65, 2.46, 19.82], [4.75, 9.93, 19.82], [6.66, 9.73, 20.18], [4.74, 2.26, 20.18], [6.64, 0.79, 21.05], [4.76, 8.26, 21.05], [6.68, 7.99, 21.16], [4.72, 0.52, 21.16], [6.4, 12.51, 21.62], [5.01, 5.04, 21.62], [6.68, 3.58, 21.71], [4.72, 11.05, 21.71], [6.6, 6.43, 22.39], [4.8, 13.9, 22.39], [6.7, 8.91, 22.96], [4.7, 1.44, 22.96], [6.62, 11.75, 23.64], [4.78, 4.28, 23.64], [6.91, 2.83, 23.73], [4.5, 10.3, 23.73], [6.62, 7.34, 24.18], [4.78, 14.81, 24.18], [6.66, 14.5, 24.34], [4.73, 7.09, 24.26], [6.63, 5.62, 25.15], [4.75, 13.11, 25.26], [6.65, 12.88, 25.67], [4.74, 5.41, 25.46], [6.64, 8.54, 25.61], [4.84, 1.21, 25.48], [6.68, 11.14, 26.3], [4.59, 3.77, 26.15], [4.73, 6.35, 27.08], [6.66, 13.64, 27.3], [4.82, 2.14, 27.03], [6.64, 9.49, 27.09], [4.73, 9.39, 27.62], [6.69, 1.94, 27.48], [4.77, 0.6, 28.26], [6.63, 8.01, 28.52], [4.76, 7.5, 28.46], [6.69, 0.17, 28.41], [6.94, 4.66, 28.94], [4.83, 3.36, 28.71], [4.66, 6.27, 29.8], [6.49, 0.13, 30.16], [6.93, 3.58, 30.74], [4.76, 1.85, 30.51], [2.25, 0.88, 50.49], [4.54, 1.63, 50.17], [7.57, 0.13, 48.18], [7.56, 0.13, 46.2], [2.25, 0.88, 45.84], [7.57, 0.13, 43.92], [2.25, 0.88, 43.55], [2.25, 0.88, 41.55], [2.25, 0.88, 39.56], [7.57, 0.13, 39.18], [2.24, 0.86, 37.25], [4.51, 1.63, 36.78], [0.05, 0.2, 34.91], [0.16, 0.3, 32.93], [2.48, 0.39, 32.53], [3.77, 3.87, 50.49], [6.06, 4.62, 50.17], [1.49, 3.12, 48.18], [1.48, 3.12, 46.2], [3.77, 3.87, 45.84], [1.48, 3.12, 43.92], [3.77, 3.87, 43.55], [3.77, 3.87, 41.55], [3.77, 3.87, 39.56], [1.48, 3.12, 39.18], [3.77, 3.9, 37.26], [6.07, 4.61, 37.01], [1.44, 3.15, 34.83], [1.33, 3.29, 32.83], [3.62, 4.22, 32.64], [6.81, 2.38, 50.49], [1.5, 3.12, 50.17], [4.53, 1.63, 48.18], [4.52, 1.63, 46.2], [6.81, 2.37, 45.84], [4.53, 1.63, 43.92], [6.81, 2.37, 43.55], [6.81, 2.37, 41.55], [6.81, 2.37, 39.56], [4.53, 1.63, 39.18], [6.8, 2.38, 37.25], [1.5, 3.1, 36.79], [4.48, 1.61, 34.82], [4.5, 1.63, 32.8], [6.62, 2.72, 32.9], [2.25, 8.35, 50.49], [4.54, 9.1, 50.17], [7.57, 7.6, 48.18], [7.56, 7.6, 46.2], [2.25, 8.35, 45.84], [7.57, 7.6, 43.92], [2.25, 8.35, 43.55], [2.25, 8.35, 41.55], [2.25, 8.35, 39.56], [7.57, 7.6, 39.18], [2.24, 8.36, 37.23], [4.52, 9.09, 36.84], [7.51, 7.64, 34.85], [7.47, 7.7, 32.88], [2.19, 8.39, 32.46], [5.29, 6.86, 50.49], [7.58, 7.6, 50.17], [3.01, 6.11, 48.18], [3.0, 6.11, 46.2], [5.29, 6.86, 45.84], [3.01, 6.11, 43.92], [5.29, 6.86, 43.55], [5.29, 6.86, 41.55], [5.29, 6.86, 39.56], [3.01, 6.11, 39.18], [5.28, 6.89, 37.27], [7.56, 7.59, 36.84], [2.9, 6.2, 34.94], [2.8, 6.26, 32.98], [5.16, 6.93, 32.3], [0.73, 5.36, 50.49], [3.02, 6.11, 50.17], [6.05, 4.61, 48.18], [6.04, 4.62, 46.2], [0.72, 5.36, 45.84], [6.05, 4.62, 43.92], [0.72, 5.36, 43.55], [0.72, 5.36, 41.55], [0.72, 5.36, 39.56], [6.05, 4.62, 39.18], [0.72, 5.4, 37.25], [3.01, 6.1, 36.92], [5.94, 4.76, 35.06], [5.8, 4.81, 33.11], [0.56, 5.61, 32.25], [3.77, 11.34, 50.49], [6.06, 12.09, 50.17], [1.49, 10.59, 48.18], [1.48, 10.59, 46.2], [3.77, 11.34, 45.84], [1.48, 10.59, 43.92], [3.77, 11.34, 43.55], [3.77, 11.34, 41.55], [3.77, 11.34, 39.56], [1.48, 10.59, 39.18], [3.77, 11.31, 37.24], [6.04, 12.09, 36.86], [1.52, 10.57, 34.86], [1.54, 10.57, 32.88], [3.86, 11.27, 32.51], [6.81, 9.85, 50.49], [1.5, 10.59, 50.17], [4.53, 9.1, 48.18], [4.52, 9.1, 46.2], [6.81, 9.85, 45.84], [4.53, 9.1, 43.92], [6.81, 9.85, 43.55], [6.81, 9.85, 41.55], [6.81, 9.85, 39.56], [4.53, 9.1, 39.18], [6.81, 9.84, 37.22], [1.49, 10.6, 36.85], [4.53, 9.09, 34.85], [4.53, 9.12, 32.87], [6.83, 9.85, 32.5], [5.29, 14.33, 50.49], [7.58, 0.13, 50.17], [3.01, 13.58, 48.18], [3.0, 13.58, 46.2], [5.29, 14.33, 45.84], [3.01, 13.58, 43.92], [5.29, 14.33, 43.55], [5.29, 14.33, 41.55], [5.29, 14.33, 39.56], [3.01, 13.58, 39.18], [5.3, 14.3, 37.25], [7.55, 0.14, 36.88], [3.12, 13.47, 34.98], [3.22, 13.37, 33.01], [5.65, 14.17, 32.29], [0.73, 12.83, 50.49], [3.02, 13.58, 50.17], [6.05, 12.08, 48.18], [6.04, 12.09, 46.2], [0.72, 12.83, 45.84], [6.05, 12.09, 43.92], [0.72, 12.83, 43.55], [0.72, 12.83, 41.55], [0.72, 12.83, 39.56], [6.05, 12.09, 39.18], [0.73, 12.81, 37.24], [3.01, 13.59, 36.94], [6.13, 12.08, 34.88], [6.24, 12.07, 32.9], [0.86, 12.74, 32.5]], "largest_force_eV_per_A": 0.022}, "notes_on_the_results": {"warnings": ["Bi₂Ti₄O₁₁'s bare levels, and so the dipole, are those of its partly filled plane, and may be far from a real surface's. So may the line-up, where the crystals hardly bond."]}, "run_times": ["structure search with the learned potential PET-MAD and D3 (354 atoms): 1,346 s on 16 vCPUs (AMD EPYC).", "r²SCAN+rVV10 potentials and edges of a bulk crystal in our DFT code, 2 runs (5 to 34 atoms): 4 to 15 s each on 16 vCPUs (AMD EPYC).", "HSE06 band edges of a bulk crystal in our DFT code (34 atoms): 14 s on 60 vCPUs (AMD EPYC).", "HSE06 band edges of a bulk crystal in our DFT code (5 atoms): 7 s on 16 vCPUs (AMD EPYC).", "r²SCAN+rVV10 relaxation of a slab in our DFT code, 3 runs (150 to 354 atoms): 192 to 2,113 s each on 16 vCPUs (AMD EPYC, Intel Xeon).", "r²SCAN+rVV10 single point of a slab in our DFT code (354 atoms): 460 s on 60 vCPUs (AMD EPYC).", "r²SCAN+rVV10 single point of a slab in our DFT code, 2 runs (150 to 204 atoms): 113 to 221 s each on 16 vCPUs (AMD EPYC)."]}